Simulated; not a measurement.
{"property": "migration barrier, by several methods", "host": "SiGe", "host_structure": "ordered zinc-blende", "defect": "interstitial Cu", "charge": 0, "unpaired_electrons": 1, "definition": "The highest point of the lowest path that was found on which the guest can travel without end in at least one direction, counted from the defect's lowest form (a form is a relaxed local minimum), at a fixed charge and spin. As for diffusion in equilibrium, the path needn't pass through that form, though a guest that starts there has to get out of it first. The guest may take a host atom's site while that atom stays beside it (within 3.3 Å for the lowest form, unless the path has a lower one, and about 4.7 Å on the way, or 0.3 Å more in the larger cell). It leaves out the energy to form the defect, and any trapping at others. That path is r²SCAN's, for travel in all three dimensions. A rough first look in r²SCAN tried the charges +2, +1 and 0, and set aside +2, for which it had no lowest form that held its carriers. This one was taken as the lowest of the rest over part of the gap. It needn't be the stable one at a given Fermi level.", "in_every_method": "The structures are r²SCAN's, in fixed supercells on the host's r²SCAN lattice, and the other methods' values are at those. A method shares the doubts of those that it builds on. There is no zero-point, thermal or spin–orbit term, and the two functionals have no added dispersion term. The number of unpaired electrons is held.", "check_against_measurements": "The measured barriers were of guests and vacancies, mostly in silicon, all under 2.1 eV, and none of a halogen. RPA+ and CCSD(T) came no nearer than r²SCAN. The search can miss a lower form or path, which no later method would mend, and a measured barrier can include trapping or be along a harder direction.", "methods": [{"method": "r²SCAN", "program": "dft", "how": "Plane-wave PAW DFT, on the host's r²SCAN lattice, with the supercell fixed and all atoms free. Forms were relaxed from many starts and joined by climbing-image elastic bands, in r²SCAN at 420 eV, in 64 sites with 2×2×2 k-points. The search then went on from its low forms and hops in 216 sites with one mean-value k-point. In all it took 36 relaxations and 10 bands in r²SCAN. r²SCAN's barrier is from single points on the deciding structures, at 520 eV with 2×2×2 k-points. Those runs were made earlier, and aren't among the times below.", "known_error": "It missed 20 measured barriers in covalent semiconductors by 0.11 eV on average (at worst 0.75 too low).", "doubts": ["Some of these results are doubtful; see the notes after them."], "barrier_eV": 0.35, "notes_on_the_results": {"doubts": ["At the lowest form or the saddle a carrier is only weakly bound, and spreads over much of the supercell.", "The lowest form's or the saddle's largest moves, in the smaller cell and then in HSE06, add up to over 0.8 Å, so HSE06's value is less sure. That was in the earlier runs, in which HSE06 also relaxed the structures."]}}, {"method": "HSE06", "program": "dft", "how": "r²SCAN's value, plus the change from r²SCAN to HSE06 in self-consistent single points, in 64 sites at 520 eV with 2×2×2 k-points.", "known_error": "It missed 20 measured barriers in covalent semiconductors by 0.14 eV on average (at worst 0.76 too low).", "barrier_eV": 0.38}, {"method": "RPA+ on r²SCAN's orbitals", "program": "dft", "how": "r²SCAN's value, plus the change from r²SCAN to exact exchange with random-phase correlation and a local short-range correction, evaluated once on r²SCAN's orbitals. That is for the whole cell of 64 sites at 500 eV, without the cores' correlation, at the one k-point (½, ½, 0).", "known_error": "It missed 19 measured barriers in covalent semiconductors by 0.11 eV on average (at worst 0.78 too low). Another k-point moved its change by up to 0.24 eV in a test with a small gap, and by 0.03 or less in four others.", "doubts": ["Some of these results are doubtful; see the notes after them."], "barrier_eV": 0.32, "each_run_with_its_scf": ["26.5 minutes on 32 vCPUs, with 23 GiB", "24.6 minutes on 32 vCPUs, with 23 GiB"], "notes_on_the_results": {"doubts": ["r²SCAN's gap at that k-point is only 0.16 eV in one structure, and the RPA is unsure at small gaps.", "The program warned of lost_moment, as given below."]}}, {"method": "RPA+ on HSE06's orbitals", "program": "dft", "how": "HSE06's value, plus the change from HSE06 to exact exchange with random-phase correlation and a local short-range correction, evaluated once on HSE06's orbitals. That is for the whole cell of 64 sites at 500 eV, without the cores' correlation, at the one k-point (½, ½, 0).", "known_error": "It missed 20 measured barriers in covalent semiconductors by 0.11 eV on average (at worst 0.77 too low). Other k-points moved its change by up to 0.05 eV in five hops in Si and Ge.", "doubts": ["Some of these results are doubtful; see the notes after them."], "barrier_eV": 0.34, "each_run_with_its_scf": ["38.6 minutes on 32 vCPUs, with 33 GiB", "37.4 minutes on 32 vCPUs, with 33 GiB"], "notes_on_the_results": {"doubts": ["HSE06's gap at that k-point is only 0.32 eV in one structure, and the RPA is unsure at small gaps.", "The program warned of gap_may_close and lost_moment, as given below."]}}, {"method": "CCSD(T) embedded in RPA+", "program": "dft", "how": "The value in RPA+ on HSE06's orbitals, plus the change when coupled cluster with singles, doubles and perturbative triples replaces it for a region around the defect, in the same cell and at the same k-point. It keeps about 8 to 11 virtual natural orbitals for each occupied one, with an MP2 correction for more. The rest of the crystal stays in RPA+.", "known_error": "It missed 20 measured barriers in covalent semiconductors by 0.11 eV on average (at worst 0.73 too low). A larger region or more virtual orbitals moved it by up to 0.03 eV in five simple closed-shell hops.", "why_null": "It wasn't run, since a region of whole shells, with all the nearest neighbours of the atoms that change, would have over about 33 occupied orbitals, the limit that was set for these machines' memory.", "barrier_eV": null}], "warnings_in_those_runs": {"lost_moment": "An atom or the cell lost its initial magnetic moment.", "gap_may_close": "In an SCF for embedding: The band gap may be spurious or overestimated because this calculation uses exact exchange with too few k-points."}, "structures": {"about": "r²SCAN's places in the smaller cell, in Å, of the atoms near the change, at the minimum and then at the saddle, where like atoms are paired by nearness. The saddle needn't lie beside the minimum, so the arrows needn't show a single hop, and an atom's periodic image may be nearer to the guest than the place that is shown.", "unit_cell_ang": [[5.545, 0.0, 0.0], [0.0, 5.545, 0.0], [0.0, 0.0, 5.545]], "supercell_ang": [[0.0, 0.0, 11.09], [11.09, 0.0, 0.0], [0.0, 11.09, 0.0]], "atoms": ["Cu 0.00 0.00 0.00 → 0.88 -0.90 0.89", "Ge 2.79 0.00 0.00 → 2.87 0.05 -0.05", "Ge -0.01 -2.80 -0.01 → -0.06 -2.88 -0.05", "Ge -0.01 0.00 2.80 → -0.06 0.05 2.88", "Si 1.40 1.41 1.41 → 1.39 1.43 1.39", "Si 1.39 -1.41 -1.41 → 1.39 -1.40 -1.43", "Si -1.42 -1.41 1.40 → -1.44 -1.40 1.39", "Si -1.41 1.40 -1.41 → -1.39 1.38 -1.38", "Ge -0.01 2.80 0.00 → -0.01 2.78 0.00", "Ge -0.01 0.00 -2.81 → -0.01 0.00 -2.79", "Ge -2.81 0.00 0.00 → -2.79 0.00 0.00", "Ge 2.76 -2.78 2.77 → 2.73 -2.74 2.74"]}, "run_times": ["r²SCAN single point, in the DFT code, 2 runs (65 atoms): 31 s each on 16 vCPUs (AMD EPYC).", "HSE06 single point, in the DFT code, 2 runs (65 atoms): 564 to 636 s each on 16 vCPUs (AMD EPYC).", "RPA+ single point on r²SCAN's orbitals, in the DFT code, 2 runs (65 atoms): 1,476 to 1,595 s each on 32 vCPUs (AMD EPYC).", "RPA+ single point on HSE06's orbitals, in the DFT code, 2 runs (65 atoms): 2,245 to 2,317 s each on 32 vCPUs (AMD EPYC)."]}